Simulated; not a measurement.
{"series": "Adsorption of H2S on bare HfO₂, beyond DFT", "what_changes": "its form and face", "about": "These values are gathered from the members' own records, and the series may have further members that aren't given here. A pair of members is compared in the methods that have both. The methods disagree on it if two put it in opposite orders, each by more than any stated margin, and it's otherwise too close to tell if one is within that margin. Signs are counted likewise. A percentage is null where the mean size is within the margin. Agreement between methods doesn't show that they're right.", "quantities": [{"quantity": "adsorption energy, in eV", "methods_and_checks": ["Plane-wave PAW DFT, with one adsorbate in a periodic slab's cell. A learned potential proposed the poses, r²SCAN+rVV10 relaxed the best, and the other functionals took its lowest structure, which they relaxed again on metals and left as it was elsewhere, so another form may be lower in them. Each value is for the lowest structure found in which the adsorbate stays whole, counted from the clean slab and the free adsorbate, and is negative for binding. A member that reacted in every start, or in effect in its lowest structure, is missing. Reactions weren't searched for and no barrier was calculated, so a member with no remark on a lower product may be only metastable too. Members can also differ in their cell, as each one's coverage shows, and unlike surfaces in their slab's thickness and in how fully they're ended. The methods beyond DFT are single points on r²SCAN+rVV10's structures. The RPA takes the whole slab and PBEsol's orbitals, and rSE adds renormalised single excitations. A CCSD(T)-corrected value is RPA+rSE's on the slab, or failing that r²SCAN+rVV10's, plus CCSD(T)'s difference from it on a capped cluster."], "members": [{"member": "bare monoclinic HfO₂(-111)", "note": "0.8 per nm²; S bonded to the surface's Hf at 2.80 Å, hydrogen-bonded; the search also met a lower product of a reaction, at -1.61 eV in r²SCAN+rVV10; in r²SCAN+rVV10 its class is unchecked against measurements; in RPA+rSE its class is unchecked against measurements", "RPA+rSE": -0.89, "RPA": -0.73, "r²SCAN+rVV10": -0.9, "rev-vdW-DF2": -0.8, "RPBE-D3": -0.73, "HSE06-D3": -0.94, "ωB97M-V": -0.85}, {"member": "bare monoclinic HfO₂(001)", "note": "0.9 per nm²; S bonded to the surface's Hf at 2.75 Å, hydrogen-bonded; counted from a metastable form of the clean slab; the search also met a lower product of a reaction, at -2.41 eV in r²SCAN+rVV10; in r²SCAN+rVV10 its class is unchecked against measurements; in RPA+rSE its class is unchecked against measurements", "RPA+rSE": -1.07, "RPA": -0.89, "r²SCAN+rVV10": -1.07, "rev-vdW-DF2": -0.92, "RPBE-D3": -0.79, "HSE06-D3": -1.1, "ωB97M-V": -1.0}], "agreement": {"margin": 0.05, "all methods": {"on_each_member's_sign": {"agree": 2, "disagree": 0}, "on_each_pair's_order": {"agree": 1, "disagree": 0}}, "RPA against RPA+rSE": {"on_each_member's_sign": {"agree": 2, "disagree": 0}, "on_each_pair's_order": {"agree": 1, "disagree": 0}, "mean_difference": 0.17, "mean_absolute_difference_as_percent_of_the_mean_size": 17.3, "mean_absolute_difference_in_changes_between_members_as_percent_of_their_mean_size": 11.1}, "r²SCAN+rVV10 against RPA+rSE": {"on_each_member's_sign": {"agree": 2, "disagree": 0}, "on_each_pair's_order": {"agree": 1, "disagree": 0}, "mean_difference": -0.005, "mean_absolute_difference_as_percent_of_the_mean_size": 0.5, "mean_absolute_difference_in_changes_between_members_as_percent_of_their_mean_size": 5.6}, "rev-vdW-DF2 against RPA+rSE": {"on_each_member's_sign": {"agree": 2, "disagree": 0}, "on_each_pair's_order": {"agree": 1, "disagree": 0}, "mean_difference": 0.12, "mean_absolute_difference_as_percent_of_the_mean_size": 12.2, "mean_absolute_difference_in_changes_between_members_as_percent_of_their_mean_size": 33.3}, "RPBE-D3 against RPA+rSE": {"on_each_member's_sign": {"agree": 2, "disagree": 0}, "on_each_pair's_order": {"agree": 1, "disagree": 0}, "mean_difference": 0.22, "mean_absolute_difference_as_percent_of_the_mean_size": 22.4, "mean_absolute_difference_in_changes_between_members_as_percent_of_their_mean_size": 66.7}, "HSE06-D3 against RPA+rSE": {"on_each_member's_sign": {"agree": 2, "disagree": 0}, "on_each_pair's_order": {"agree": 1, "disagree": 0}, "mean_difference": -0.04, "mean_absolute_difference_as_percent_of_the_mean_size": 4.1, "mean_absolute_difference_in_changes_between_members_as_percent_of_their_mean_size": 11.1}, "ωB97M-V against RPA+rSE": {"on_each_member's_sign": {"agree": 2, "disagree": 0}, "on_each_pair's_order": {"agree": 1, "disagree": 0}, "mean_difference": 0.055, "mean_absolute_difference_as_percent_of_the_mean_size": 5.6, "mean_absolute_difference_in_changes_between_members_as_percent_of_their_mean_size": 16.7}}}]}